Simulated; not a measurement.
{"series": "Paramagnetic pairs with Cl on a site of O in α-Al₂O₃, at the charge +1", "what_changes": "its partner (a small v is a vacancy)", "about": "These values are gathered from the members' own records, and the series may have further members that aren't given here. A pair of members is compared in the methods that have both. The methods disagree on it if two put it in opposite orders, each by more than any stated margin, and it's otherwise too close to tell if one is within that margin. Signs are counted likewise. A percentage is null where the mean size is within the margin. Agreement between methods doesn't show that they're right.", "quantities": [{"quantity": "the principal hyperfine coupling of ²⁷Al, for the shell and along the axis where it's largest in HSE06, in MHz", "methods_and_checks": ["These are calculated by DFT in VASP, in HSE06, a dielectric-dependent PBE0, r²SCAN and PBEsol, all at HSE06's static structure, with no spin–orbit coupling. Even in the hybrids, a small isotropic part can be off by tens of per cent or more for that reason, as each record's tests on radicals show. Each cell has one k-point. For the same spin density a coupling goes as 1/S. Against measured couplings, HSE06's median error in size was 7% for nuclei other than transition-metal guests' own, which passed our check, and 39% for those, which missed it: d³ and d⁵ ions were too small, and the d⁷ and d⁸ ions of Co, Ni and Cu too large."], "members": [{"member": "C_Al, S = 1/2", "HSE06": 43.1, "DD-PBE0": 41.5, "r²SCAN": 44.3, "PBEsol": 50.5}, {"member": "Ca_Al, S = 1/2", "HSE06": -22.9, "DD-PBE0": -25.2, "r²SCAN": -18.4, "PBEsol": -15.0}, {"member": "Cl_O, S = 1/2", "note": "never the lowest charge", "HSE06": 1187.0, "DD-PBE0": 1191.0, "r²SCAN": 1174.0, "PBEsol": 1126.0}, {"member": "F_O, S = 1/2", "note": "never the lowest charge", "HSE06": 693.0, "DD-PBE0": 697.0, "r²SCAN": 680.0, "PBEsol": 655.0}, {"member": "Ge_Al, S = 1/2", "note": "never the lowest charge", "HSE06": 6.58, "DD-PBE0": 6.42, "r²SCAN": 6.37, "PBEsol": 7.36}, {"member": "H_i, S = 1/2", "note": "never the lowest charge", "HSE06": -31.1, "DD-PBE0": -32.6, "r²SCAN": -30.7, "PBEsol": -15.5}, {"member": "Hf_Al, S = 1/2", "HSE06": 51.5, "DD-PBE0": 45.7, "r²SCAN": 61.0, "PBEsol": 81.9}, {"member": "Mg_Al, S = 1/2", "note": "never the lowest charge", "HSE06": -28.7, "DD-PBE0": -30.7, "r²SCAN": -23.6, "PBEsol": -18.5}, {"member": "N_O, S = 1/2", "HSE06": -24.0, "DD-PBE0": -24.6, "r²SCAN": -25.8, "PBEsol": -22.3}, {"member": "Si_Al, S = 1/2", "note": "never the lowest charge", "HSE06": 23.2, "DD-PBE0": 22.1, "r²SCAN": 23.5, "PBEsol": 29.1}, {"member": "Zn_Al, S = 1/2", "HSE06": -28.1, "DD-PBE0": -29.3, "r²SCAN": -24.4, "PBEsol": -19.9}, {"member": "Zr_Al, S = 1/2", "note": "a small coupling of Zr is rough; the PAW file's error in its metal's a is large", "HSE06": 34.2, "DD-PBE0": 30.4, "r²SCAN": 42.4, "PBEsol": 54.7}, {"member": "v_Al, S = 1/2", "note": "another state is close", "HSE06": -18.4, "DD-PBE0": -19.3, "r²SCAN": -16.3, "PBEsol": -13.3}], "agreement": {"margin": 1.0, "all methods": {"on_each_member's_sign": {"agree": 13, "disagree": 0}, "on_each_pair's_order": {"agree": 69, "disagree": 7, "too_close_to_tell": 2}}, "DD-PBE0 against HSE06": {"on_each_member's_sign": {"agree": 13, "disagree": 0}, "on_each_pair's_order": {"agree": 76, "disagree": 0, "too_close_to_tell": 2}, "mean_difference": -0.997, "mean_absolute_difference_as_percent_of_the_mean_size": 1.3, "mean_absolute_difference_in_changes_between_members_as_percent_of_their_mean_size": 1.0}, "r²SCAN against HSE06": {"on_each_member's_sign": {"agree": 13, "disagree": 0}, "on_each_pair's_order": {"agree": 75, "disagree": 2, "too_close_to_tell": 1}, "mean_difference": 0.538, "mean_absolute_difference_as_percent_of_the_mean_size": 2.9, "mean_absolute_difference_in_changes_between_members_as_percent_of_their_mean_size": 2.5}, "PBEsol against HSE06": {"on_each_member's_sign": {"agree": 13, "disagree": 0}, "on_each_pair's_order": {"agree": 70, "disagree": 6, "too_close_to_tell": 2}, "mean_difference": 1.13, "mean_absolute_difference_as_percent_of_the_mean_size": 9.7, "mean_absolute_difference_in_changes_between_members_as_percent_of_their_mean_size": 8.1}}}, {"quantity": "the principal hyperfine coupling of ¹⁷O, for the shell and along the axis where it's largest in HSE06, in MHz", "methods_and_checks": ["These are calculated by DFT in VASP, in HSE06, a dielectric-dependent PBE0, r²SCAN and PBEsol, all at HSE06's static structure, with no spin–orbit coupling. Even in the hybrids, a small isotropic part can be off by tens of per cent or more for that reason, as each record's tests on radicals show. Each cell has one k-point. For the same spin density a coupling goes as 1/S. Against measured couplings, HSE06's median error in size was 7% for nuclei other than transition-metal guests' own, which passed our check, and 39% for those, which missed it: d³ and d⁵ ions were too small, and the d⁷ and d⁸ ions of Co, Ni and Cu too large."], "members": [{"member": "C_Al, S = 1/2", "HSE06": -54.4, "DD-PBE0": -54.9, "r²SCAN": -61.1, "PBEsol": -49.8}, {"member": "Ca_Al, S = 1/2", "HSE06": -237.0, "DD-PBE0": -249.0, "r²SCAN": -245.0, "PBEsol": -177.0}, {"member": "Cl_O, S = 1/2", "note": "never the lowest charge", "HSE06": -155.0, "DD-PBE0": -155.0, "r²SCAN": -159.0, "PBEsol": -151.0}, {"member": "F_O, S = 1/2", "note": "never the lowest charge", "HSE06": -164.0, "DD-PBE0": -166.0, "r²SCAN": -167.0, "PBEsol": -154.0}, {"member": "Ge_Al, S = 1/2", "note": "never the lowest charge", "HSE06": -174.0, "DD-PBE0": -180.0, "r²SCAN": -177.0, "PBEsol": -155.0}, {"member": "H_i, S = 1/2", "note": "never the lowest charge", "HSE06": -61.8, "DD-PBE0": -62.9, "r²SCAN": -65.1, "PBEsol": -59.0}, {"member": "Hf_Al, S = 1/2", "HSE06": -15.3, "DD-PBE0": -15.7, "r²SCAN": -20.2, "PBEsol": -13.6}, {"member": "Mg_Al, S = 1/2", "note": "never the lowest charge", "HSE06": -263.0, "DD-PBE0": -283.0, "r²SCAN": -267.0, "PBEsol": -179.0}, {"member": "N_O, S = 1/2", "HSE06": -28.8, "DD-PBE0": -28.9, "r²SCAN": -32.1, "PBEsol": -28.4}, {"member": "Si_Al, S = 1/2", "note": "never the lowest charge", "HSE06": -111.0, "DD-PBE0": -110.0, "r²SCAN": -111.0, "PBEsol": -117.0}, {"member": "Zn_Al, S = 1/2", "HSE06": -284.0, "DD-PBE0": -303.0, "r²SCAN": -298.0, "PBEsol": -198.0}, {"member": "Zr_Al, S = 1/2", "note": "a small coupling of Zr is rough; the PAW file's error in its metal's a is large", "HSE06": -16.1, "DD-PBE0": -16.4, "r²SCAN": -20.9, "PBEsol": -15.3}, {"member": "v_Al, S = 1/2", "note": "another state is close", "HSE06": -291.0, "DD-PBE0": -311.0, "r²SCAN": -292.0, "PBEsol": -198.0}], "agreement": {"margin": 1.0, "all methods": {"on_each_member's_sign": {"agree": 13, "disagree": 0}, "on_each_pair's_order": {"agree": 75, "disagree": 1, "too_close_to_tell": 2}}, "DD-PBE0 against HSE06": {"on_each_member's_sign": {"agree": 13, "disagree": 0}, "on_each_pair's_order": {"agree": 77, "disagree": 0, "too_close_to_tell": 1}, "mean_difference": -6.18, "mean_absolute_difference_as_percent_of_the_mean_size": 4.4, "mean_absolute_difference_in_changes_between_members_as_percent_of_their_mean_size": 7.3}, "r²SCAN against HSE06": {"on_each_member's_sign": {"agree": 13, "disagree": 0}, "on_each_pair's_order": {"agree": 76, "disagree": 1, "too_close_to_tell": 1}, "mean_difference": -4.62, "mean_absolute_difference_as_percent_of_the_mean_size": 3.2, "mean_absolute_difference_in_changes_between_members_as_percent_of_their_mean_size": 3.0}, "PBEsol against HSE06": {"on_each_member's_sign": {"agree": 13, "disagree": 0}, "on_each_pair's_order": {"agree": 75, "disagree": 0, "too_close_to_tell": 3}, "mean_difference": 27.7, "mean_absolute_difference_as_percent_of_the_mean_size": 20.1, "mean_absolute_difference_in_changes_between_members_as_percent_of_their_mean_size": 33.0}}}]}